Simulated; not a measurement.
{"title": "Ordered monolayers of R–PO(OH)₂ (R = 12,12,12-trifluorododecyl) on bare Pt(111)", "method": "Plane-wave PAW DFT in VASP 6.6.1, at 0 K with no vibrations. rev-vdW-DF2 relaxed the structures, and r²SCAN+rVV10, optB88-vdW and BEEF-vdW are single points on those. The three vdW-DFs use VASP's recommended PAW datasets at 500 eV, and r²SCAN+rVV10 harder ones at 600 eV. The single points have real-space projectors, a dipole correction and on a metal a finer mesh of k-points than the relaxations. Smearing is Gaussian, of 0.15 eV on a metal and otherwise 0.03, and energies are extrapolated to none. At each density, rigid molecules with extended chains were packed from random starts, the learned potential PET-MAD-S with D3 relaxed and varied the best of those, and DFT relaxed the lowest few. The free molecule is the lowest of up to four conformers, with its chain extended. A second search on the potential began from the lowest arrangements of the heads and their protons that it had found with ethyl tails. Where a layer seemed to lie too high it had a further start, which was built from a like layer with another tail or on a like face, or came from a longer search on the potential.", "known_errors": "This kind of calculation missed our marks against measured monolayers, each of which was compared at its measured density, or else at the one with the lowest energy per molecule. For 33 layers the change of work function was off by 0.5 to 0.6 eV (69 to 87%, by the functional), mostly too negative, which is about as poor as guessing one value. Only 8 of those were measured from a clean face, and there rev-vdW-DF2 was off by 0.4 eV (56%). The tilts of 22 were off by 23° (109%), mostly too large. The thicknesses of 13 were off by 18%, and the densities of 18 by 19%, both mostly too small. The energies are unchecked. A second, harder search of 55 random layers found a packing over 0.1 eV lower for 3 of them, by up to 0.3 eV (16%). It moved their changes of work function, which depend strongly on the packing, by about 0.14 eV (12%) on average, and by up to 1.6 eV. Finer k-points moved 16 layers' energies by at most 0.02 eV (0.3% on average). The layer is a perfect crystal with at most three molecules in its cell, on a flat face. So small a cell can space the heads unevenly, which overstates a layer's crowding. A real layer has disordered chains, domains and pinholes, and may rebuild the face, as thiolates do on Cu, Ag and Au by binding adatoms. The search started from the stated form of the head, with acidic protons free to move, so another form may be lower. No barrier to forming the layer, or to its falling apart, was calculated. The energies leave out the entropy that a gas loses on binding, and any solvent, so they don't by themselves say which density forms. ", "face": {"name": "bare Pt(111)", "made": "The slab was cut from the bulk crystal, with 4 atomic layers. The lowest 2 are held at the bulk's places. It keeps the lattice constants of r²SCAN+rVV10, and was relaxed again in each layer's own cell."}, "molecule": {"formula": "C₁₂H₂₄F₃O₃P", "smiles": "OP(=O)(O)CCCCCCCCCCCC(F)(F)F", "R": "12,12,12-trifluorododecyl"}, "equation": "R–PO(OH)₂ → RPO₃H* + ½ H₂", "notation": "* marks what is on the face, and a negative energy is downhill from the clean face and the gas. A tilt is from the face's normal, and the thickness runs from the clean face's highest atom to each molecule's highest, both other than H, and is averaged over the cell's molecules. The change of work function is that of the vacuum level over the face, against that under the slab.", "layers": [{"molecules_per_nm²": 5.0, "area_per_molecule_Å²": 20.0, "molecules_in_the_cell": 1, "k_points": "10×10", "energy_of_the_equation_per_molecule_eV": {"rev-vdW-DF2": -1.7, "r²SCAN+rVV10": -2.02, "optB88-vdW": -2.3, "BEEF-vdW": -0.87}, "energy_per_area_in_rev-vdW-DF2_eV_per_nm²": -8.5, "change_of_work_function_eV": {"rev-vdW-DF2": -0.46, "r²SCAN+rVV10": -0.39, "optB88-vdW": -0.4, "BEEF-vdW": -0.24}, "work_function_of_the_clean_slab_eV": {"rev-vdW-DF2": 5.98, "r²SCAN+rVV10": 5.84, "optB88-vdW": 5.99, "BEEF-vdW": 5.92}, "tilt_of_each_tail_degrees": [31], "thickness_Å": 17.7, "gauche_bonds_within_the_cell's_tails": 0, "each_molecule's_bonds_to_the_face_Å": ["O–Pt 2.14, O–Pt 2.21"], "packings_relaxed_with_the_potential": 221, "DFT's_other_packings_above_it_eV_per_molecule": [0.0, 0.0, 0.04], "notes_on_the_results": {"doubts": ["One of the face's Pt has moved by 0.9 Å under the layer, and the values include that change of the face."]}}, {"molecules_per_nm²": 4.28, "area_per_molecule_Å²": 23.4, "molecules_in_the_cell": 2, "k_points": "4×9", "energy_of_the_equation_per_molecule_eV": {"rev-vdW-DF2": -1.76, "r²SCAN+rVV10": -2.0, "optB88-vdW": -2.32, "BEEF-vdW": -1.21}, "energy_per_area_in_rev-vdW-DF2_eV_per_nm²": -7.6, "change_of_work_function_eV": {"rev-vdW-DF2": -0.21, "r²SCAN+rVV10": -0.15, "optB88-vdW": -0.16, "BEEF-vdW": 0.0}, "work_function_of_the_clean_slab_eV": {"rev-vdW-DF2": 5.99, "r²SCAN+rVV10": 5.84, "optB88-vdW": 6.0, "BEEF-vdW": 5.92}, "tilt_of_each_tail_degrees": [38, 39], "thickness_Å": 16.3, "gauche_bonds_within_the_cell's_tails": 0, "each_molecule's_bonds_to_the_face_Å": ["O–Pt 2.16, O–Pt 2.20", "O–Pt 2.13, O–Pt 2.18"], "packings_relaxed_with_the_potential": 236, "DFT's_other_packings_above_it_eV_per_molecule": [0.05, 0.16, 0.18]}, {"molecules_per_nm²": 3.75, "area_per_molecule_Å²": 26.7, "molecules_in_the_cell": 1, "k_points": "8×9", "energy_of_the_equation_per_molecule_eV": {"rev-vdW-DF2": -1.82, "r²SCAN+rVV10": -2.07, "optB88-vdW": -2.39, "BEEF-vdW": -1.19}, "energy_per_area_in_rev-vdW-DF2_eV_per_nm²": -6.8, "change_of_work_function_eV": {"rev-vdW-DF2": -0.9, "r²SCAN+rVV10": -0.84, "optB88-vdW": -0.86, "BEEF-vdW": -0.71}, "work_function_of_the_clean_slab_eV": {"rev-vdW-DF2": 5.99, "r²SCAN+rVV10": 5.84, "optB88-vdW": 6.0, "BEEF-vdW": 5.92}, "tilt_of_each_tail_degrees": [49], "thickness_Å": 14.5, "gauche_bonds_within_the_cell's_tails": 0, "each_molecule's_bonds_to_the_face_Å": ["O–Pt 2.14, O–Pt 2.20"], "packings_relaxed_with_the_potential": 239, "DFT's_other_packings_above_it_eV_per_molecule": [0.04, 0.05]}], "between_the_densities": {"molecules_per_nm²_with_the_lowest_energy_per_molecule": {"rev-vdW-DF2": 3.75, "r²SCAN+rVV10": 3.75, "optB88-vdW": 3.75, "BEEF-vdW": 4.28}, "one_density_is_within_0.05_eV_of_the_lowest_in_every_method": true, "energy_of_each_added_molecule_eV": {"from 3.75 to 4.28 per nm²": {"rev-vdW-DF2": -1.4, "r²SCAN+rVV10": -1.5, "optB88-vdW": -1.9, "BEEF-vdW": -1.3}, "from 4.28 to 5.00 per nm²": {"rev-vdW-DF2": -1.3, "r²SCAN+rVV10": -2.2, "optB88-vdW": -2.1, "BEEF-vdW": 1.2}}, "note": "An added molecule's energy is a small difference between two layers, which magnifies their errors several times."}, "structure_of_one_layer": {"molecules_per_nm²": 4.28, "cell_Å": [[-9.715, -2.404, 0.0], [0.0, -4.807, 0.0], [0.0, 0.0, 42.0]], "atoms_Å": ["Pt -2.78 -3.21 1.00 held", "Pt -1.39 -4.01 3.27 held", "Pt -0.13 -0.08 5.51", "Pt -8.79 -3.45 7.83", "Pt 0.00 -3.21 1.00 held", "Pt -8.33 -6.41 3.27 held", "Pt -7.06 -2.48 5.63", "Pt -6.03 -3.46 7.95", "Pt -1.39 -0.80 1.00 held", "Pt 0.00 -1.60 3.27 held", "Pt -8.45 -4.90 5.53", "Pt -7.42 -5.87 7.94", "Pt -6.94 -5.61 1.00 held", "Pt -5.55 -1.60 3.27 held", "Pt -4.29 -2.50 5.56", "Pt -3.23 -3.44 7.92", "Pt -8.33 -3.21 1.00 held", "Pt -6.94 -4.01 3.27 held", "Pt -5.70 -4.87 5.55", "Pt -4.62 -5.85 7.84", "Pt -5.55 -3.21 1.00 held", "Pt -4.16 -4.01 3.27 held", "Pt -2.92 -4.89 5.61", "Pt -1.81 -1.02 7.87", "Pt -4.16 -5.61 1.00 held", "Pt -2.78 -1.60 3.27 held", "Pt -1.54 -2.47 5.52", "Pt -0.43 -3.44 7.80", "O -5.85 1.04 10.08", "P -7.01 0.37 10.82", "O -7.65 -0.86 10.12", "O -8.12 1.47 11.14", "C -6.46 -0.28 12.41", "C -5.65 0.68 13.29", "C -4.97 -0.08 14.44", "C -4.16 0.80 15.38", "C -3.40 0.01 16.44", "C -2.56 0.88 17.37", "C -1.78 0.09 18.42", "C -0.93 0.97 19.34", "C -0.16 0.17 20.39", "C 0.63 1.06 21.36", "C 1.32 0.25 22.45", "C 2.05 1.11 23.45", "F 2.72 0.37 24.37", "F 2.99 1.92 22.83", "F 1.21 1.95 24.12", "H -7.95 2.38 10.74", "H -5.84 -1.15 12.14", "H -7.35 -0.65 12.93", "H -4.88 1.19 12.68", "H -6.31 1.47 13.70", "H -5.74 -0.63 15.02", "H -4.31 -0.86 14.00", "H -4.82 1.54 15.87", "H -3.43 1.40 14.79", "H -2.75 -0.74 15.95", "H -4.12 -0.58 17.05", "H -1.85 1.48 16.77", "H -3.21 1.62 17.88", "H -1.13 -0.65 17.91", "H -2.48 -0.51 19.04", "H -1.58 1.71 19.84", "H -0.22 1.56 18.73", "H 0.53 -0.54 19.89", "H -0.87 -0.45 20.97", "H 1.38 1.65 20.79", "H -0.06 1.79 21.82", "H 2.06 -0.46 22.03", "H 0.59 -0.35 23.02", "O -1.42 3.54 9.95", "P -2.51 2.80 10.73", "O -3.06 1.50 10.10", "O -3.70 3.82 11.04", "C -1.79 2.30 12.30", "C -1.14 3.44 13.10", "C -0.36 2.88 14.28", "C 0.43 3.92 15.08", "C 1.23 3.27 16.20", "C 2.05 4.23 17.05", "C 2.84 3.50 18.14", "C 3.66 4.41 19.05", "C 4.42 3.64 20.13", "C 5.22 4.54 21.07", "C 5.96 3.73 22.14", "C 6.73 4.59 23.11", "F 7.46 3.85 23.99", "F 7.63 5.42 22.45", "F 5.92 5.42 23.83", "H -3.53 4.75 10.70", "H -1.03 1.54 12.03", "H -2.56 1.78 12.89", "H -0.46 4.00 12.44", "H -1.92 4.15 13.44", "H -1.05 2.35 14.97", "H 0.34 2.11 13.91", "H -0.25 4.69 15.49", "H 1.12 4.46 14.39", "H 1.90 2.50 15.77", "H 0.53 2.71 16.86", "H 2.75 4.80 16.41", "H 1.39 4.99 17.52", "H 3.51 2.75 17.67", "H 2.13 2.92 18.77", "H 3.00 5.16 19.53", "H 4.38 5.00 18.44", "H 5.10 2.91 19.65", "H 3.70 3.04 20.72", "H 5.95 5.13 20.48", "H 4.55 5.26 21.55", "H 6.68 3.03 21.69", "H 5.25 3.13 22.74"]}, "run_times": ["rev-vdW-DF2 relaxation of a molecule in VASP, with the learned potential PET-MAD-S choosing the steps, 4 runs (43 atoms): 434 to 1,027 s each on 32 vCPUs (AMD EPYC).", "single points of a molecule in VASP, in rev-vdW-DF2, optB88-vdW, BEEF-vdW (43 atoms): 532 s on 32 vCPUs (AMD EPYC).", "single points of a molecule in VASP, in r²SCAN+rVV10 (43 atoms): 418 s on 32 vCPUs (AMD EPYC).", "rev-vdW-DF2 relaxation of a molecule in VASP, with the learned potential PET-MAD-S choosing the steps (2 atoms): 160 s on 8 vCPUs (AMD EPYC).", "single points of a molecule in VASP, in rev-vdW-DF2, optB88-vdW, BEEF-vdW (2 atoms): 206 s on 8 vCPUs (AMD EPYC).", "single points of a molecule in VASP, in r²SCAN+rVV10 (2 atoms): 183 s on 8 vCPUs (AMD EPYC).", "search over packings with the learned potential PET-MAD-S and D3, 12 runs (24 to 58 atoms): 118 to 540 s each on 16 vCPUs (AMD EPYC, Intel Xeon).", "rev-vdW-DF2 relaxation in VASP, with the learned potential PET-MAD-S choosing the steps, 12 runs (54 to 112 atoms): 1,270 to 11,834 s each on 32 vCPUs (AMD EPYC, Intel Xeon).", "rev-vdW-DF2 relaxation in VASP, with the learned potential PET-MAD-S choosing the steps, 7 runs (12 to 28 atoms): 938 to 3,331 s each on 16 vCPUs (AMD EPYC, Intel Xeon).", "single points in VASP, in rev-vdW-DF2, optB88-vdW, BEEF-vdW, 3 runs (54 to 112 atoms): 1,138 to 3,970 s each on 32 vCPUs (AMD EPYC, Intel Xeon).", "single points in VASP, in r²SCAN+rVV10, 6 runs (12 to 112 atoms): 1,917 to 6,415 s each on 32 vCPUs (AMD EPYC, Intel Xeon).", "single points in VASP, in rev-vdW-DF2, with spin, 3 runs (54 to 112 atoms): 734 to 2,125 s each on 32 vCPUs (AMD EPYC, Intel Xeon).", "single points in VASP, in rev-vdW-DF2, optB88-vdW, BEEF-vdW, 3 runs (12 to 28 atoms): 1,548 to 2,132 s each on 16 vCPUs (AMD EPYC).", "search over packings with the learned potential PET-MAD-S and D3, 6 runs (52 to 112 atoms): 319 to 911 s each on 32 vCPUs (AMD EPYC, Intel Xeon)."]}